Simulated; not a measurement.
{"series": "Wet etching by HO₂⁻, as an oxidant, with 3 further water molecules: Ge(SiH₃)–SiH₃, with H or F on the centre", "what_changes": "the number of F groups on the centre", "about": "These values are gathered from the members' own records, and the series may have further members that aren't given here. A pair of members is compared in the methods that have both. The methods disagree on it if two put it in opposite orders, each by more than any stated margin, and it's otherwise too close to tell if one is within that margin. Signs are counted likewise. A percentage is null where the mean size is within the margin. Agreement between methods doesn't show that they're right.", "quantities": [{"quantity": "the free-energy barrier at 25 °C, in kJ/mol, as the largest rise from the separate reactants, their complex or an intermediate", "methods_and_checks": ["Each cluster is a free molecule, whose name gives the bond that breaks after a dash, or as atoms 1 and 2 of its SMILES, and one step's rate isn't a film's etch rate. The functionals' values are def2-TZVPD single points by PySCF 2.15.1, in SMD water unless another continuum is named, on B3LYP-D4's structures, which a learned potential proposed, and with B3LYP-D4's vibrations. Any CCSD(T) is Psi4 1.11's DLPNO, with MP2's correction to the basis limit and ωB97M-V's solvation. The separate reactants are the cluster alone, and the etchant with its waters, each at 1 mol/L but for water, which is pure. Every method's barrier is along the path whose top is the lowest found by ωB97M-V, though it may start from a minimum beside that path, and every method's highest free energy is on that same path, which needn't be the lowest by the other methods. These calculations missed their check against measurements. ωB97M-V's barriers are 13 kJ/mol (17%) off on average for molecules in water, and order 49 of 53 clearly different pairs rightly, but its differences are about as far off as the measured ones are large. Against films' etch rates it's 27 kJ/mol (30%) off for Si, Ge and their compounds, and 44 (54%) too low for metals' oxides. It orders only 24 of 35 clear pairs of films rightly, and wrongly makes nitride faster than silica in dilute HF, and Ge slower than Si in H₂O₂.", "In our oxidations by peroxides, ωB97M-V is on average 14 kJ/mol (about 12% of the barrier) above CCSD(T) at 100 highest saddles whose O–O is over 1.7 Å, by up to 49, but on average level with it at 292 shorter ones. So a barrier with a long O–O is probably too high, and its choice between two mechanisms with unlike O–O lengths is unreliable.", "The products' complex is the lowest oxidised form that was found, which may lie further steps beyond the last saddle."], "members": [{"member": "GeH₂(SiH₃)–SiH₃", "note": "Oxidation in several steps.", "ωB97M-V": 57.6, "PBE0-D3(BJ)": 50.1, "r²SCAN-D4": 46.1, "LC-ωPBE-D3(BJ)": 84.0, "CCSD(T)": 52.4, "ωB97M-V in C-PCM": 50.2}, {"member": "GeH(SiH₃)F–SiH₃", "note": "Oxidation in several steps. Its record lists a doubt.", "ωB97M-V": 41.3, "PBE0-D3(BJ)": 39.2, "r²SCAN-D4": 34.2, "LC-ωPBE-D3(BJ)": 71.8, "ωB97M-V in C-PCM": 34.3}, {"member": "Ge(SiH₃)F₂–SiH₃", "note": "Oxidation in several steps. Its record lists a doubt.", "ωB97M-V": 54.2, "PBE0-D3(BJ)": 57.7, "r²SCAN-D4": 56.7, "LC-ωPBE-D3(BJ)": 78.9, "ωB97M-V in C-PCM": 55.9}], "agreement": {"margin": 4.0, "all methods": {"on_each_member's_sign": {"agree": 3, "disagree": 0}, "on_each_pair's_order": {"agree": 2, "disagree": 1}}, "PBE0-D3(BJ) against ωB97M-V": {"on_each_member's_sign": {"agree": 3, "disagree": 0}, "on_each_pair's_order": {"agree": 2, "disagree": 0, "too_close_to_tell": 1}, "mean_difference": -2.03, "mean_absolute_difference_as_percent_of_the_mean_size": 8.6, "mean_absolute_difference_in_changes_between_members_as_percent_of_their_mean_size": 67.5}, "r²SCAN-D4 against ωB97M-V": {"on_each_member's_sign": {"agree": 3, "disagree": 0}, "on_each_pair's_order": {"agree": 2, "disagree": 0, "too_close_to_tell": 1}, "mean_difference": -5.37, "mean_absolute_difference_as_percent_of_the_mean_size": 13.8, "mean_absolute_difference_in_changes_between_members_as_percent_of_their_mean_size": 85.9}, "LC-ωPBE-D3(BJ) against ωB97M-V": {"on_each_member's_sign": {"agree": 3, "disagree": 0}, "on_each_pair's_order": {"agree": 2, "disagree": 0, "too_close_to_tell": 1}, "mean_difference": 27.2, "mean_absolute_difference_as_percent_of_the_mean_size": 53.3, "mean_absolute_difference_in_changes_between_members_as_percent_of_their_mean_size": 35.6}, "ωB97M-V in C-PCM against ωB97M-V": {"on_each_member's_sign": {"agree": 3, "disagree": 0}, "on_each_pair's_order": {"agree": 2, "disagree": 0, "too_close_to_tell": 1}, "mean_difference": -4.23, "mean_absolute_difference_as_percent_of_the_mean_size": 10.5, "mean_absolute_difference_in_changes_between_members_as_percent_of_their_mean_size": 55.8}}}, {"quantity": "the path's highest free energy above the separate reactants at 25 °C, in kJ/mol", "methods_and_checks": ["Each cluster is a free molecule, whose name gives the bond that breaks after a dash, or as atoms 1 and 2 of its SMILES, and one step's rate isn't a film's etch rate. The functionals' values are def2-TZVPD single points by PySCF 2.15.1, in SMD water unless another continuum is named, on B3LYP-D4's structures, which a learned potential proposed, and with B3LYP-D4's vibrations. Any CCSD(T) is Psi4 1.11's DLPNO, with MP2's correction to the basis limit and ωB97M-V's solvation. The separate reactants are the cluster alone, and the etchant with its waters, each at 1 mol/L but for water, which is pure. Every method's barrier is along the path whose top is the lowest found by ωB97M-V, though it may start from a minimum beside that path, and every method's highest free energy is on that same path, which needn't be the lowest by the other methods. These calculations missed their check against measurements. ωB97M-V's barriers are 13 kJ/mol (17%) off on average for molecules in water, and order 49 of 53 clearly different pairs rightly, but its differences are about as far off as the measured ones are large. Against films' etch rates it's 27 kJ/mol (30%) off for Si, Ge and their compounds, and 44 (54%) too low for metals' oxides. It orders only 24 of 35 clear pairs of films rightly, and wrongly makes nitride faster than silica in dilute HF, and Ge slower than Si in H₂O₂.", "In our oxidations by peroxides, ωB97M-V is on average 14 kJ/mol (about 12% of the barrier) above CCSD(T) at 100 highest saddles whose O–O is over 1.7 Å, by up to 49, but on average level with it at 292 shorter ones. So a barrier with a long O–O is probably too high, and its choice between two mechanisms with unlike O–O lengths is unreliable.", "The products' complex is the lowest oxidised form that was found, which may lie further steps beyond the last saddle."], "members": [{"member": "GeH₂(SiH₃)–SiH₃", "ωB97M-V": 57.6, "PBE0-D3(BJ)": 50.1, "r²SCAN-D4": 46.1, "LC-ωPBE-D3(BJ)": 84.0, "CCSD(T)": 52.4, "ωB97M-V in C-PCM": 50.2}, {"member": "GeH(SiH₃)F–SiH₃", "ωB97M-V": 36.3, "PBE0-D3(BJ)": 39.2, "r²SCAN-D4": 34.2, "LC-ωPBE-D3(BJ)": 71.8, "ωB97M-V in C-PCM": 31.1}, {"member": "Ge(SiH₃)F₂–SiH₃", "ωB97M-V": 24.8, "PBE0-D3(BJ)": 32.6, "r²SCAN-D4": 25.7, "LC-ωPBE-D3(BJ)": 54.0, "ωB97M-V in C-PCM": 20.1}], "agreement": {"margin": 4.0, "all methods": {"on_each_member's_sign": {"agree": 3, "disagree": 0}, "on_each_pair's_order": {"agree": 3, "disagree": 0}}, "PBE0-D3(BJ) against ωB97M-V": {"on_each_member's_sign": {"agree": 3, "disagree": 0}, "on_each_pair's_order": {"agree": 3, "disagree": 0}, "mean_difference": 1.07, "mean_absolute_difference_as_percent_of_the_mean_size": 15.3, "mean_absolute_difference_in_changes_between_members_as_percent_of_their_mean_size": 46.6}, "r²SCAN-D4 against ωB97M-V": {"on_each_member's_sign": {"agree": 3, "disagree": 0}, "on_each_pair's_order": {"agree": 3, "disagree": 0}, "mean_difference": -4.23, "mean_absolute_difference_as_percent_of_the_mean_size": 12.2, "mean_absolute_difference_in_changes_between_members_as_percent_of_their_mean_size": 37.8}, "LC-ωPBE-D3(BJ) against ωB97M-V": {"on_each_member's_sign": {"agree": 3, "disagree": 0}, "on_each_pair's_order": {"agree": 3, "disagree": 0}, "mean_difference": 30.4, "mean_absolute_difference_as_percent_of_the_mean_size": 76.7, "mean_absolute_difference_in_changes_between_members_as_percent_of_their_mean_size": 27.7}, "ωB97M-V in C-PCM against ωB97M-V": {"on_each_member's_sign": {"agree": 3, "disagree": 0}, "on_each_pair's_order": {"agree": 3, "disagree": 0}, "mean_difference": -5.77, "mean_absolute_difference_as_percent_of_the_mean_size": 14.6, "mean_absolute_difference_in_changes_between_members_as_percent_of_their_mean_size": 8.2}}}]}